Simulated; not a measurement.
{"material": "perovskite NdAlO₃, stress-free", "wanted": "its energy against competing phases", "series": ["perovskite AAlO₃, stress-free: A changes", "perovskite NdMO₃, stress-free: M changes"], "method": "Plane-wave PAW DFT in VASP 6.6.1 (a patched build, r10), at 0 K and without spin, in a neutral periodic cell, Nd₄Al₄O₁₂. It has a cutoff of 600 eV, mostly the GW potentials, a correction for Pulay stress, and 16 k-points, moved a quarter of a step off Γ. The 4f shell of Nd is held in the core. The learned potential PET-MAD searched for distortions from 34 shaken starts, and PBEsol relaxed its lowest minimum. Each functional relaxed the atoms and the lattice itself, and went on downhill wherever a vibration at Γ was unstable, alone or with a strain, whose stiffness was taken from the learned potential. So only distortions with this cell's period were tried. Each other phase has its own search and relaxations, in a cell and on a k-mesh of its own. The ilmenite-type and 4H hexagonal cells had no test of their vibrations in DFT. HSE06's energies are for the r²SCAN+rVV10 structures, as PBEsol's on a fine k-mesh plus the hybrid's change from it on a coarse one.", "definitions": "A formula unit is that of the undoped host, NdAlO₃, with its share of any added or missing atoms. Energies have no zero-point or thermal part, and no surfaces. A cell's framework is the bonds of the cations on Al's sites, up to 1.3 times each one's mean length. The cell counts as its phase while it keeps most of the ideal framework's bonds, gains few others, and keeps roughly its shape, so it may be tilted, distorted, or rebuilt around a dopant. Coordinations are Hoppe's effective ones.", "known_errors": ["These energies have no check against measurements for such oxides.", "In four cases, finer k-meshes moved these energies by up to 1.5 meV per formula unit (6% of that difference), and HSE06's by up to 4 meV (1% of that one).", "The learned potential slightly favours polar forms. Of the first 135 cells that were searched again from another seed, two ended lower, by 1 and 4 meV per formula unit. "], "the ilmenite-type phase's energy over the perovskite one's, in meV per formula unit": {"r²SCAN+rVV10": 1526.6, "PBEsol": 1347.5, "LDA": 1479.4, "methods_agree_on_the_sign": "yes"}, "the 4H hexagonal phase's energy over the perovskite one's, in meV per formula unit": {"r²SCAN+rVV10": 484.0, "PBEsol": 475.5, "LDA": 518.1, "HSE06": 460.9, "methods_agree_on_the_sign": "yes"}, "each_phase_in_r²SCAN+rVV10": {"perovskite": {"space_group": "R-3c", "a_b_c_A": [3.747, 3.747, 3.746], "volume_per_formula_unit_A3": 52.6, "mean_bond_A_and_coordination": {"Nd": [2.577, 10.2], "Al": [1.89, 6.0]}, "framework's_bonds": {"ideal": 24, "lost": 0, "new": 0}, "largest_shift_from_an_ideal_site_A": 0.25, "HSE06_gap_eV": 5.61}, "ilmenite-type": {"space_group": "R-3", "a_b_c_A": [5.271, 5.271, 14.916], "volume_per_formula_unit_A3": 59.82, "mean_bond_A_and_coordination": {"Nd": [2.349, 5.4], "Al": [1.944, 5.9]}, "framework's_bonds": {"ideal": 12, "lost": 0, "new": 0}, "largest_shift_from_an_ideal_site_A": 0.18, "HSE06_gap_eV": 5.68}, "4H hexagonal": {"space_group": "P31c", "a_b_c_A": [5.335, 5.335, 8.802], "volume_per_formula_unit_A3": 54.24, "mean_bond_A_and_coordination": {"Nd": [2.573, 9.2], "Al": [1.882, 5.9]}, "framework's_bonds": {"ideal": 24, "lost": 0, "new": 0}, "largest_shift_from_an_ideal_site_A": 0.29, "HSE06_gap_eV": 5.68}}, "run_times": ["a search with the learned potential PET-MAD, 3 runs (10 to 20 atoms): 32 to 78 s each on 16 vCPUs (AMD EPYC).", "PBEsol relaxation in VASP, 6 runs (10 to 20 atoms): 23 to 237 s each on 16 vCPUs (AMD EPYC, Intel Xeon).", "PBEsol forces on displaced atoms in VASP, 2 runs (20 atoms): 328 to 395 s each on 16 vCPUs (AMD EPYC).", "r²SCAN+rVV10 relaxation in VASP, 5 runs (10 to 20 atoms): 220 to 1,280 s each on 16 vCPUs (AMD EPYC).", "PBEsol permittivity and Born charges by perturbation theory in VASP, 2 runs (20 atoms): 369 to 656 s each on 16 vCPUs (AMD EPYC).", "r²SCAN+rVV10 forces on displaced atoms in VASP, 6 runs (20 atoms): 351 to 561 s each on 16 vCPUs (AMD EPYC).", "r²SCAN+rVV10 relaxation under constant forces in VASP (20 atoms): 658 s on 16 vCPUs (AMD EPYC).", "r²SCAN+rVV10 levels on a fine mesh in VASP (20 atoms): 163 s on 16 vCPUs (AMD EPYC).", "PBEsol relaxation under constant forces in VASP (20 atoms): 88 s on 16 vCPUs (AMD EPYC).", "PBEsol levels on a fine mesh in VASP, 4 runs (10 to 20 atoms): 47 to 128 s each on 16 vCPUs (AMD EPYC).", "LDA relaxation in VASP, 4 runs (10 to 20 atoms): 26 to 432 s each on 16 vCPUs (AMD EPYC).", "LDA forces on displaced atoms in VASP, 3 runs (20 atoms): 147 to 369 s each on 16 vCPUs (AMD EPYC, Intel Xeon).", "LDA permittivity and Born charges by perturbation theory in VASP (20 atoms): 282 s on 16 vCPUs (AMD EPYC).", "LDA relaxation under constant forces in VASP (20 atoms): 251 s on 16 vCPUs (AMD EPYC).", "LDA levels on a fine mesh in VASP (20 atoms): 118 s on 16 vCPUs (AMD EPYC).", "HSE06 single point in VASP, 3 runs (10 to 20 atoms): 270 to 318 s each on 32 vCPUs (AMD EPYC).", "dielectric-dependent hybrid single point in VASP (20 atoms): 244 s on 32 vCPUs (AMD EPYC).", "r²SCAN+rVV10 permittivity and Born charges in finite fields in VASP (20 atoms): 622 s on 32 vCPUs (AMD EPYC)."]}